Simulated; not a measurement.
{"subject": "Diffusion of Nb along the (11-21)[1-100] symmetric tilt boundary of Ru (hcp)", "series": ["Solutes and the host's own atoms diffusing along the (11-21)[1-100] symmetric tilt boundary of Ru (hcp), in which the moving element changes", "Diffusion of Nb along grain boundaries of Ru (hcp), in which the boundary changes", "Diffusion of Nb along the (11-21)[1-100] symmetric tilt boundary of metals, in which the host changes"], "method": "Plane-wave PAW r²SCAN, at a cutoff of 450 eV, with no spin–orbit coupling, zero-point energy, tunnelling or entropy. The periodic cell has 160 sites and one defect, 9.4 Å from its images. Its size is fixed, as are the atoms at its second boundary, 12.9 Å away. The perfect crystal's cell has 96 sites, and meshes that are about as dense. A learned potential proposed the defect's forms and the hops between them, some of several atoms at once, within about 4.5 Å of the boundary. An optimiser of ours then relaxed on r²SCAN's forces the forms that might be lowest, and the forms and saddles of the lowest routes, aiming at 0.03 eV/Å, on 5 k-points and with a Gaussian smearing of 0.25 eV. Those runs had no spin. It passed by those of the host's hops that the potential, corrected by the case's DFT results, put about 0.3 eV or more under their route's top. Hops in which atoms pass from site to site in a ring round the cell were left out. Each relaxed hop was traced from end to end, in steps that move no atom by more than about 1 Å, so a short one may have no points but its ends and its top. No frequencies were calculated. Each energy is a single point on 29 k-points, with a search for lower electronic states, extrapolated from a smearing of 0.15 eV. There the program solves a few k-points and interpolates to the rest, and the search's trials take a coarser mesh. The other methods are such single points on r²SCAN's deciding structures, on 29 k-points, scaled to their own volume of Ru: PBEsol (360 eV, lengths × 0.9954) and RPBE (360 eV, lengths × 1.0116). Lengths, charges and moments are r²SCAN's. A route is a chain of hops that carries Nb on without end, at least partly along the named direction, and its migration barrier is its highest point over that defect's lowest form. A guest and its vacancy or extra atom travel together, within about half the cell's width, so routes on which they part are left out. Each activation energy counts from the lowest state in its own cell, so where the boundary binds the mover it can have a higher one than the crystal and still carry more. An activation energy adds the cost of forming that defect from the lowest state of Nb in the same cell, with the host's atoms taken from or given to the perfect crystal.", "known_errors": "In random cases without a gap, a second search, twice as hard and on another potential, changed the easiest direction's value by 0.03 eV on average (2% of the mean value), and by over 0.1 eV in 4 of 32, and the other direction's by 0.02 eV on average (1% of the mean value), and by over 0.1 eV in 3 of 32. In tests, mostly of metals' grain boundaries, a new search in a cell of about twice the area changed the easiest direction's value by 0.15 eV on average (8% of the mean value), and by over 0.1 eV in 7 of 12, and the other direction's by 0.13 eV on average (6% of the mean value), and by over 0.1 eV in 3 of 11. One ordered boundary or interface at 0 K isn't a real one, which is more disordered and has many routes.", "lab_check": "This sort missed its lab check, of activation energies in metals. Differences between guests in one metal were off by 0.41 eV, or 148% of their measured size. Differences between metals' self-diffusion were off by 0.50 eV, or 54% of their measured size. Most guests' measurements are of the triple product, which includes segregation, and were compared with the route's top over the guest in the perfect crystal. The median of three of our higher-energy boundaries stood for a polycrystal. Each was taken in its easiest direction, though a real polycrystal needs the harder ones too.", "clean_boundary": {"method": "r²SCAN", "crystal": "hcp", "disorientation_deg": 35.21, "energy_J_m2": 0.995, "excess_volume_A": 0.05, "work_of_separation_J_m2": 6.13, "roomiest_hole_radius_A": 1.89, "roomiest_hole_radius_in_the_bulk_A": 1.89, "repeat_in_coincidence_cells": 1, "found_by": "A search of 2,897 trials on interatomic potentials, ranked by the learned PET-MAD, varied the grains' slide, the boundary's number of atoms and its repeat, at the crystal's composition. r²SCAN relaxed the lowest candidates, and this is the lowest of those that ended soundly, or the simplest that ties with it."}, "in_the_perfect_crystal": [{"defect": "Nb on a site", "searched": {"PET-MAD": {"starts": 5, "forms": 1}, "r²SCAN": {"forms": 1}}, "forms": [{"form": "A", "Nb": {"neighbours_A": {"Ru": [2.67, 2.67, 2.67, 2.67, 2.68, 2.68, 2.74, 2.74, 2.74, 2.74, 2.74, 2.74]}, "next_atom_beyond_those_A": 3.77, "Voronoi_volume_A3": 14.0, "from_the_nearest_Ru_site_A": 0.0, "Bader_charge_e": 1.32}, "over_the_lowest_form_eV": {"r²SCAN": 0.0}}], "lowest_form_over_the_lowest_state_of_Nb_here_eV": {"r²SCAN": 0.0, "PBEsol": 0.0, "RPBE": 0.0}}, {"defect": "Nb in place of Ru, with one Ru vacancy", "searched": {"PET-MAD": {"starts": 40, "forms": 11, "paths": 45}, "r²SCAN": {"forms": 5, "paths": 3, "further_tops_looked_at": 1}}, "forms": [{"form": "A", "Nb": {"neighbours_A": {"Ru": [2.62, 2.62, 2.65, 2.65, 2.74, 2.74, 2.74, 2.77, 2.77, 2.81, 2.81]}, "next_atom_beyond_those_A": 3.66, "Voronoi_volume_A3": 15.5, "from_the_nearest_Ru_site_A": 0.16, "Bader_charge_e": 1.31}, "emptiest_Ru_site_before_it_was_emptied": {"neighbours_A": {"Ru": [2.64, 2.64, 2.64, 2.64, 2.64, 2.64, 2.7, 2.7, 2.7, 2.7, 2.7, 2.7]}, "next_atom_beyond_those_A": 3.78, "Voronoi_volume_A3": 13.5}, "nearest_atom_to_that_site_now_A": 2.49, "Nb_to_that_A": 2.49, "over_the_lowest_form_eV": {"r²SCAN": 0.0}}, {"form": "B", "Nb": {"neighbours_A": {"Ru": [2.63, 2.63, 2.67, 2.68, 2.68, 2.71, 2.72, 2.72, 2.78, 2.8, 2.87]}, "next_atom_beyond_those_A": 3.65, "Voronoi_volume_A3": 15.4, "from_the_nearest_Ru_site_A": 0.14, "Bader_charge_e": 1.3}, "emptiest_Ru_site_before_it_was_emptied": {"neighbours_A": {"Ru": [2.64, 2.64, 2.64, 2.64, 2.64, 2.64, 2.7, 2.7, 2.7, 2.7, 2.7, 2.7]}, "next_atom_beyond_those_A": 3.78, "Voronoi_volume_A3": 13.5}, "nearest_atom_to_that_site_now_A": 2.57, "Nb_to_that_A": 2.57, "over_the_lowest_form_eV": {"r²SCAN": 0.08}}, {"form": "C", "Nb": {"neighbours_A": {"Ru": [2.67, 2.67, 2.67, 2.68, 2.68, 2.68, 2.73, 2.73, 2.74, 2.74, 2.75, 2.75]}, "next_atom_beyond_those_A": 3.77, "Voronoi_volume_A3": 14.0, "from_the_nearest_Ru_site_A": 0.0, "Bader_charge_e": 1.31}, "emptiest_Ru_site_before_it_was_emptied": {"neighbours_A": {"Ru": [2.64, 2.64, 2.64, 2.64, 2.64, 2.64, 2.7, 2.7, 2.7, 2.7, 2.7, 2.7]}, "next_atom_beyond_those_A": 3.78, "Voronoi_volume_A3": 13.5}, "nearest_atom_to_that_site_now_A": 2.61, "Nb_to_that_A": 4.69, "over_the_lowest_form_eV": {"r²SCAN": 0.17}}], "lowest_form_over_the_lowest_state_of_Nb_here_eV": {"r²SCAN": 2.68, "PBEsol": 2.9, "RPBE": 2.54}, "main_hops": [{"hop": 1, "between_forms": ["B", "B"], "atoms_that_move_A": [["Nb", 2.43]], "Nb_at_the_top": {"neighbours_A": {"Ru": [2.44, 2.47, 2.47, 2.5, 2.91, 2.91, 2.91, 2.91]}, "next_atom_beyond_those_A": 3.51, "Voronoi_volume_A3": 17.3, "Bader_charge_e": 1.3}, "top_over_its_two_ends_eV": {"r²SCAN": [1.36, 1.36]}, "top_over_the_lowest_form_eV": {"r²SCAN": 1.43}}, {"hop": 2, "between_forms": ["B", "one that isn't listed"], "atoms_that_move_A": [["Ru", 2.66]], "Ru_at_the_top": {"neighbours_A": {"Ru": [2.4, 2.45, 2.45, 2.54, 2.8, 2.8, 2.86, 2.86]}, "next_atom_beyond_those_A": 3.41, "Voronoi_volume_A3": 16.8, "Bader_charge_e": 0.06}, "top_over_the_lowest_form_eV": {"r²SCAN": 2.31}}, {"hop": 3, "between_forms": ["B", "C"], "atoms_that_move_A": [["Ru", 2.64]], "Ru_at_the_top": {"neighbours_A": {"Ru": [2.39, 2.44, 2.44, 2.55, 2.81, 2.81, 2.82, 2.82]}, "next_atom_beyond_those_A": 3.47, "Voronoi_volume_A3": 16.8, "Bader_charge_e": 0.06}, "top_over_its_two_ends_eV": {"r²SCAN": [2.29, 2.2]}, "top_over_the_lowest_form_eV": {"r²SCAN": 2.37}}], "lowest_route_in_any_direction": {"hops_in_a_repeat": 6, "repeat_A": 2.7, "highest_hop": 3, "migration_barrier_eV": {"r²SCAN": 2.37, "PBEsol": 2.44, "RPBE": 2.18}}}, {"defect": "Nb as an interstitial, or on a site beside an interstitial Ru atom", "not_calculated": "The learned potential put this defect's forms, and any routes that it found, over 1 eV above another's."}], "at_the_boundary": [{"defect": "Nb on a site", "searched": {"PET-MAD": {"starts": 23, "forms": 7}, "r²SCAN": {"forms": 4}}, "forms": [{"form": "A", "Nb": {"height_A": 1.3, "neighbours_A": {"Ru": [2.58, 2.59, 2.61, 2.68, 2.68, 2.71, 2.71, 2.75, 2.78, 2.78, 2.93, 3.11, 3.32]}, "next_atom_beyond_those_A": 3.76, "Voronoi_volume_A3": 14.3, "from_the_nearest_Ru_site_A": 0.05, "Bader_charge_e": 1.31}, "over_the_lowest_form_eV": {"r²SCAN": 0.0}}, {"form": "B", "Nb": {"height_A": 0.66, "neighbours_A": {"Ru": [2.55, 2.61, 2.62, 2.67, 2.69, 2.7, 2.72, 2.74, 2.75, 2.82, 2.98, 3.08, 3.32]}, "next_atom_beyond_those_A": 3.73, "Voronoi_volume_A3": 14.3, "from_the_nearest_Ru_site_A": 0.08, "Bader_charge_e": 1.31}, "over_the_lowest_form_eV": {"r²SCAN": 0.03}}], "lowest_form_over_the_lowest_state_of_Nb_here_eV": {"r²SCAN": 0.0, "PBEsol": 0.0, "RPBE": 0.0}}, {"defect": "Nb in place of Ru, with one Ru vacancy", "searched": {"PET-MAD": {"starts": 267, "forms": 238, "paths": 686}, "r²SCAN": {"forms": 27, "paths": 19, "further_tops_looked_at": 26}}, "forms": [{"form": "A", "Nb": {"height_A": 1.22, "neighbours_A": {"Ru": [2.57, 2.6, 2.62, 2.66, 2.72, 2.76, 2.79, 2.87, 2.88, 2.97, 2.97]}, "next_atom_beyond_those_A": 3.46, "Voronoi_volume_A3": 16.3, "from_the_nearest_Ru_site_A": 0.31, "Bader_charge_e": 1.32}, "emptiest_Ru_site_before_it_was_emptied": {"height_A": 0.72, "neighbours_A": {"Ru": [2.52, 2.57, 2.61, 2.64, 2.65, 2.65, 2.66, 2.67, 2.7, 2.72, 2.99, 3.11]}, "next_atom_beyond_those_A": 3.41, "Voronoi_volume_A3": 13.7}, "nearest_atom_to_that_site_now_A": 2.27, "Nb_to_that_A": 2.27, "over_the_lowest_form_eV": {"r²SCAN": 0.0}}, {"form": "B", "Nb": {"height_A": 0.73, "neighbours_A": {"Ru": [2.52, 2.59, 2.65, 2.68, 2.75, 2.78, 2.79, 2.8, 2.85, 3.03, 3.04]}, "next_atom_beyond_those_A": 3.46, "Voronoi_volume_A3": 16.4, "from_the_nearest_Ru_site_A": 0.41, "Bader_charge_e": 1.31}, "emptiest_Ru_site_before_it_was_emptied": {"height_A": 1.34, "neighbours_A": {"Ru": [2.57, 2.58, 2.58, 2.63, 2.67, 2.67, 2.68, 2.69, 2.69, 2.7, 2.85, 3.11]}, "next_atom_beyond_those_A": 3.41, "Voronoi_volume_A3": 13.7}, "nearest_atom_to_that_site_now_A": 2.17, "Nb_to_that_A": 2.17, "over_the_lowest_form_eV": {"r²SCAN": 0.02}}, {"form": "C", "Nb": {"height_A": 1.26, "neighbours_A": {"Ru": [2.55, 2.59, 2.6, 2.65, 2.68, 2.72, 2.77, 2.79, 2.81, 2.91, 2.97, 3.11, 3.2]}, "next_atom_beyond_those_A": 3.76, "Voronoi_volume_A3": 14.5, "from_the_nearest_Ru_site_A": 0.12, "Bader_charge_e": 1.33}, "emptiest_Ru_site_before_it_was_emptied": {"height_A": 1.34, "neighbours_A": {"Ru": [2.57, 2.58, 2.58, 2.63, 2.67, 2.67, 2.68, 2.69, 2.69, 2.7, 2.85, 3.11]}, "next_atom_beyond_those_A": 3.41, "Voronoi_volume_A3": 13.7}, "nearest_atom_to_that_site_now_A": 2.2, "Nb_to_that_A": 4.99, "over_the_lowest_form_eV": {"r²SCAN": 0.07}}, {"form": "D", "Nb": {"height_A": 0.03, "neighbours_A": {"Ru": [2.55, 2.58, 2.61, 2.67, 2.71, 2.74, 2.77, 2.77, 2.78, 2.91, 2.98]}, "next_atom_beyond_those_A": 3.48, "Voronoi_volume_A3": 15.4, "from_the_nearest_Ru_site_A": 0.15, "Bader_charge_e": 1.29}, "emptiest_Ru_site_before_it_was_emptied": {"height_A": 0.72, "neighbours_A": {"Ru": [2.52, 2.57, 2.61, 2.64, 2.65, 2.65, 2.66, 2.67, 2.7, 2.72, 2.99, 3.11]}, "next_atom_beyond_those_A": 3.41, "Voronoi_volume_A3": 13.7}, "nearest_atom_to_that_site_now_A": 2.48, "Nb_to_that_A": 2.5, "over_the_lowest_form_eV": {"r²SCAN": 0.32}}, {"form": "E", "Nb": {"height_A": 0.62, "neighbours_A": {"Ru": [2.51, 2.58, 2.63, 2.7, 2.71, 2.74, 2.82, 2.83, 2.84, 2.88, 2.98]}, "next_atom_beyond_those_A": 3.46, "Voronoi_volume_A3": 15.7, "from_the_nearest_Ru_site_A": 0.21, "Bader_charge_e": 1.3}, "emptiest_Ru_site_before_it_was_emptied": {"height_A": 0.0, "neighbours_A": {"Ru": [2.58, 2.58, 2.61, 2.61, 2.65, 2.65, 2.71, 2.71, 2.78, 2.78, 2.85, 2.85]}, "next_atom_beyond_those_A": 3.63, "Voronoi_volume_A3": 13.7}, "nearest_atom_to_that_site_now_A": 2.39, "Nb_to_that_A": 2.45, "over_the_lowest_form_eV": {"r²SCAN": 0.36}}, {"form": "F", "Nb": {"height_A": 1.95, "neighbours_A": {"Ru": [2.61, 2.64, 2.66, 2.66, 2.68, 2.68, 2.7, 2.74, 2.74, 2.81, 2.83]}, "next_atom_beyond_those_A": 3.59, "Voronoi_volume_A3": 14.8, "from_the_nearest_Ru_site_A": 0.03, "Bader_charge_e": 1.27}, "emptiest_Ru_site_before_it_was_emptied": {"height_A": 0.72, "neighbours_A": {"Ru": [2.52, 2.57, 2.61, 2.64, 2.65, 2.65, 2.66, 2.67, 2.7, 2.72, 2.99, 3.11]}, "next_atom_beyond_those_A": 3.41, "Voronoi_volume_A3": 13.7}, "nearest_atom_to_that_site_now_A": 2.42, "Nb_to_that_A": 2.67, "over_the_lowest_form_eV": {"r²SCAN": 0.43}}, {"form": "G", "Nb": {"height_A": 1.91, "neighbours_A": {"Ru": [2.63, 2.64, 2.66, 2.66, 2.67, 2.71, 2.72, 2.76, 2.77, 2.78, 2.9, 2.92]}, "next_atom_beyond_those_A": 3.54, "Voronoi_volume_A3": 14.3, "from_the_nearest_Ru_site_A": 0.06, "Bader_charge_e": 1.3}, "emptiest_Ru_site_before_it_was_emptied": {"height_A": 0.0, "neighbours_A": {"Ru": [2.58, 2.58, 2.61, 2.61, 2.65, 2.65, 2.71, 2.71, 2.78, 2.78, 2.85, 2.85]}, "next_atom_beyond_those_A": 3.63, "Voronoi_volume_A3": 13.7}, "nearest_atom_to_that_site_now_A": 2.35, "Nb_to_that_A": 4.46, "over_the_lowest_form_eV": {"r²SCAN": 0.51}}], "lowest_form_over_the_lowest_state_of_Nb_here_eV": {"r²SCAN": 1.6, "PBEsol": 1.79, "RPBE": 1.54}, "main_hops": [{"hop": 1, "between_forms": ["D", "E"], "atoms_that_move_A": [["Nb", 2.31]], "Nb_at_the_top": {"height_A": 0.29, "neighbours_A": {"Ru": [2.4, 2.48, 2.5, 2.5]}, "next_atom_beyond_those_A": 2.9, "Voronoi_volume_A3": 17.3, "Bader_charge_e": 1.3}, "top_over_its_two_ends_eV": {"r²SCAN": [0.91, 0.88]}, "top_over_the_lowest_form_eV": {"r²SCAN": 1.24}}, {"hop": 2, "between_forms": ["one that isn't listed", "F"], "atoms_that_move_A": [["Ru", 2.39]], "Ru_at_the_top": {"height_A": 0.05, "neighbours_A": {"Ru": [2.52, 2.52, 2.68, 2.78, 2.93, 2.99, 2.99, 3.07], "Nb": [2.53]}, "next_atom_beyond_those_A": 3.32, "Voronoi_volume_A3": 17.4, "Bader_charge_e": -0.07}, "top_over_the_lowest_form_eV": {"r²SCAN": 1.56}}, {"hop": 3, "between_forms": ["one that isn't listed", "one that isn't listed"], "atoms_that_move_A": [["Ru", 2.31]], "Ru_at_the_top": {"height_A": 0.67, "neighbours_A": {"Ru": [2.53, 2.54, 2.57, 2.6, 2.76, 2.87, 2.88, 2.94, 3.15]}, "next_atom_beyond_those_A": 3.2, "Voronoi_volume_A3": 17.2, "Bader_charge_e": 0.07}, "top_over_the_lowest_form_eV": {"r²SCAN": 1.58}}, {"hop": 4, "between_forms": ["F", "G"], "atoms_that_move_A": [["Ru", 2.44]], "Ru_at_the_top": {"height_A": 0.23, "neighbours_A": {"Ru": [2.4, 2.48, 2.56, 2.58, 2.73]}, "next_atom_beyond_those_A": 3.0, "Voronoi_volume_A3": 17.0, "Bader_charge_e": 0.03}, "top_over_its_two_ends_eV": {"r²SCAN": [1.17, 1.09]}, "top_over_the_lowest_form_eV": {"r²SCAN": 1.6}}, {"hop": 5, "between_forms": ["one that isn't listed", "one that isn't listed"], "atoms_that_move_A": [["Ru", 2.31]], "Ru_at_the_top": {"height_A": 1.6, "neighbours_A": {"Ru": [2.47, 2.48, 2.68, 2.7, 2.96, 3.04, 3.07], "Nb": [2.57]}, "next_atom_beyond_those_A": 3.11, "Voronoi_volume_A3": 17.1, "Bader_charge_e": -0.1}, "top_over_the_lowest_form_eV": {"r²SCAN": 1.61}}], "lowest_route_along_[1-100]": {"hops_in_a_repeat": 21, "repeat_A": {"[1-100]": 2.34, "[11-2-6]": 4.47}, "highest_hop": 5, "migration_barrier_eV": {"r²SCAN": 1.61, "PBEsol": 1.64, "RPBE": 1.45}}, "lowest_route_along_[11-2-6]": {"hops_in_a_repeat": 21, "repeat_A": {"[1-100]": 2.34, "[11-2-6]": 4.47}, "highest_hop": 5, "migration_barrier_eV": {"r²SCAN": 1.61, "PBEsol": 1.64, "RPBE": 1.45}}}, {"defect": "Nb as an interstitial, or on a site beside an interstitial Ru atom", "not_calculated": "The learned potential put this defect's forms, and any routes that it found, over 1 eV above another's."}], "result": {"in the perfect crystal": {"carried_in_r²SCAN_by": "Nb in place of Ru, with one Ru vacancy", "activation_energy_eV": {"r²SCAN": 5.06, "PBEsol": 5.34, "RPBE": 4.72}}, "along [1-100]": {"carried_in_r²SCAN_by": "Nb in place of Ru, with one Ru vacancy", "activation_energy_eV": {"r²SCAN": 3.22, "PBEsol": 3.43, "RPBE": 3.0}}, "along [11-2-6]": {"carried_in_r²SCAN_by": "Nb in place of Ru, with one Ru vacancy", "activation_energy_eV": {"r²SCAN": 3.22, "PBEsol": 3.43, "RPBE": 3.0}}, "segregation_energy_eV_negative_if_bound": {"r²SCAN": -0.36, "PBEsol": -0.36, "RPBE": -0.32}, "easiest_top_over_the_lowest_state_in_the_perfect_crystal_eV": {"r²SCAN": 2.86, "PBEsol": 3.07, "RPBE": 2.68}, "easiest_direction_less_the_perfect_crystal_eV": {"r²SCAN": -1.84, "PBEsol": -1.9, "RPBE": -1.72}, "agreement": "The methods agree on the sign. In r²SCAN, PBEsol and RPBE the activation energy is lower along the boundary. They span 0.18 eV, or 9% of the largest.", "with_the_segregation_energy_counted": {"about": "That difference plus the segregation energy is the change in the activation energy of the flux of Nb, while it's dilute and in equilibrium with the perfect crystal. A strongly bound one soon fills its sites, and then gains less.", "easiest_direction_less_the_perfect_crystal_eV": {"r²SCAN": -2.2, "PBEsol": -2.26, "RPBE": -2.04}, "agreement": "The methods agree on the sign. In r²SCAN, PBEsol and RPBE that flux has a lower activation energy along the boundary. They span 0.22 eV, or 10% of the largest."}, "log10_rates": {"about": "The common logarithm of (kT/h) exp(−E/kT), per second, with that activation energy as E. The prefactor is assumed, and entropies and correlation are left out, so it may be off by a few powers of ten.", "at_100_C": {"easiest direction": {"r²SCAN": -30.6, "PBEsol": -33.4, "RPBE": -27.6, "spread": 5.8}, "perfect crystal": {"r²SCAN": -55.4, "PBEsol": -59.2, "RPBE": -50.9, "spread": 8.3}}, "at_400_C": {"easiest direction": {"r²SCAN": -11.0, "PBEsol": -12.5, "RPBE": -9.3, "spread": 3.2}, "perfect crystal": {"r²SCAN": -24.7, "PBEsol": -26.8, "RPBE": -22.2, "spread": 4.6}}}}, "structures": {"of": "Nb in place of Ru, with one Ru vacancy, at the boundary, relaxed in r²SCAN", "cell_A": [[9.3673, 0.0, 0.0], [-4.6836, 8.9433, 0.0], [0.0, 0.0, 25.8807]], "boundary_at_z_A": 12.94, "symbols": "Ru Ru Ru Ru Ru Ru Ru Ru Ru Ru Ru Ru Ru Ru Ru Ru Ru Ru Ru Ru Ru Ru Ru Ru Ru Ru Ru Ru Ru Ru Ru Ru Ru Ru Ru Ru Ru Ru Ru Ru Ru Ru Ru Ru Ru Ru Ru Ru Ru Ru Ru Ru Ru Ru Ru Ru Ru Ru Ru Ru Ru Ru Ru Ru Ru Ru Ru Ru Ru Ru Ru Ru Ru Ru Ru Ru Ru Ru Ru Ru Ru Ru Ru Ru Ru Ru Ru Ru Ru Ru Ru Ru Ru Ru Ru Ru Ru Ru Ru Ru Ru Ru Ru Ru Ru Ru Ru Ru Ru Ru Ru Ru Ru Ru Ru Ru Ru Ru Ru Ru Ru Ru Ru Ru Ru Ru Ru Ru Ru Ru Ru Ru Ru Ru Ru Ru Ru Ru Ru Ru Ru Ru Ru Ru Ru Ru Ru Ru Ru Ru Ru Ru Ru Ru Ru Ru Ru Ru Nb", "lowest_form_A": [[2.34, 2.52, 0.0], [1.03, 0.38, 0.72], [0.16, 2.82, 1.34], [3.35, 0.81, 1.94], [1.33, 0.81, 23.94], [-0.16, 2.82, 24.54], [3.65, 0.38, 25.16], [0.0, 6.99, 0.0], [-1.31, 4.85, 0.72], [-2.18, 7.29, 1.34], [1.01, 5.28, 1.94], [-1.01, 5.28, 23.94], [-2.5, 7.29, 24.54], [1.31, 4.85, 25.16], [7.02, 2.52, 0.0], [5.72, 0.38, 0.72], [4.84, 2.82, 1.34], [8.03, 0.81, 1.94], [6.02, 0.81, 23.94], [4.53, 2.82, 24.54], [8.33, 0.38, 25.16], [4.68, 6.99, 0.0], [3.38, 4.85, 0.72], [2.5, 7.29, 1.34], [5.69, 5.28, 1.94], [3.68, 5.28, 23.94], [2.18, 7.29, 24.54], [5.99, 4.85, 25.16], [2.49, 3.22, 2.61], [0.97, 1.2, 3.25], [0.18, 3.65, 3.89], [3.3, 1.62, 4.54], [2.52, 4.05, 5.19], [0.96, 2.03, 5.84], [2.51, -0.01, 6.47], [3.3, 2.43, 7.11], [0.16, 0.4, 7.76], [0.96, 2.82, 8.43], [2.51, 0.79, 9.04], [-1.38, 3.27, 9.7], [0.12, 1.22, 10.36], [0.99, 3.64, 11.01], [-1.34, 4.13, 12.23], [-0.07, 2.0, 12.98], [1.34, 4.1, 13.64], [2.2, 1.66, 14.31], [-0.99, 3.67, 14.89], [-0.15, 1.24, 15.52], [1.37, 3.29, 16.19], [2.17, 0.83, 16.84], [-0.96, 2.85, 17.47], [-0.17, 0.41, 18.12], [1.38, 2.45, 18.77], [2.17, 0.0, 19.4], [-0.96, 2.04, 20.04], [2.16, 4.07, 20.69], [1.38, 1.62, 21.34], [-0.18, 3.66, 21.99], [3.72, 1.2, 22.63], [2.19, 3.23, 23.27], [0.15, 7.7, 2.61], [-1.38, 5.67, 3.25], [-2.16, 8.12, 3.89], [0.96, 6.09, 4.54], [0.17, 8.53, 5.19], [-1.38, 6.49, 5.83], [0.17, 4.46, 6.48], [0.96, 6.89, 7.11], [-2.17, 4.86, 7.76], [-1.39, 7.3, 8.4], [0.17, 5.28, 9.07], [-3.72, 7.74, 9.71], [-2.2, 5.7, 10.33], [-1.34, 8.09, 10.98], [0.17, 6.08, 11.64], [-2.39, 6.5, 12.9], [-1.0, 8.56, 13.69], [-0.16, 6.12, 14.28], [-3.31, 8.16, 14.89], [-2.48, 5.72, 15.53], [-0.94, 7.74, 16.19], [-0.17, 5.3, 16.83], [-3.29, 7.34, 17.45], [-2.52, 4.89, 18.12], [-0.96, 6.92, 18.77], [-0.17, 4.47, 19.41], [-3.3, 6.51, 20.04], [-0.18, 8.54, 20.69], [-0.96, 6.1, 21.34], [-2.52, 8.13, 21.99], [1.37, 5.68, 22.63], [-0.16, 7.7, 23.27], [7.18, 3.22, 2.61], [5.65, 1.2, 3.25], [4.86, 3.65, 3.89], [7.98, 1.62, 4.54], [7.2, 4.06, 5.19], [5.64, 2.03, 5.84], [7.19, -0.01, 6.46], [7.98, 2.43, 7.11], [4.86, 0.4, 7.76], [5.63, 2.84, 8.41], [7.18, 0.81, 9.04], [3.3, 3.24, 9.72], [4.85, 1.23, 10.33], [5.67, 3.65, 11.02], [7.18, 1.63, 11.6], [3.41, 4.14, 12.2], [4.65, 1.97, 12.94], [5.98, 4.1, 13.66], [6.9, 1.64, 14.25], [3.69, 3.68, 14.89], [4.54, 1.24, 15.54], [6.07, 3.27, 16.18], [6.85, 0.82, 16.82], [3.73, 2.86, 17.48], [4.52, 0.41, 18.13], [6.07, 2.44, 18.77], [6.86, 0.0, 19.41], [3.72, 2.04, 20.04], [6.85, 4.07, 20.69], [6.06, 1.63, 21.34], [4.5, 3.66, 21.99], [8.4, 1.2, 22.63], [6.87, 3.23, 23.27], [4.84, 7.7, 2.61], [3.31, 5.67, 3.25], [2.52, 8.12, 3.89], [5.64, 6.09, 4.54], [4.86, 8.53, 5.2], [3.3, 6.5, 5.83], [4.85, 4.47, 6.48], [5.64, 6.91, 7.14], [2.51, 4.86, 7.76], [3.29, 7.3, 8.4], [4.85, 5.29, 9.07], [0.96, 7.72, 9.71], [2.48, 5.67, 10.32], [3.28, 8.11, 10.95], [4.82, 6.2, 11.68], [0.99, 8.56, 12.2], [2.37, 6.44, 12.91], [3.76, 8.55, 13.55], [4.56, 6.16, 14.29], [1.4, 8.14, 14.85], [2.19, 5.72, 15.53], [3.73, 7.75, 16.18], [4.51, 5.29, 16.82], [1.39, 7.33, 17.47], [2.17, 4.88, 18.12], [3.73, 6.92, 18.76], [4.51, 4.48, 19.41], [1.38, 6.51, 20.04], [4.51, 8.54, 20.69], [3.72, 6.1, 21.34], [2.16, 8.13, 21.99], [6.06, 5.68, 22.63], [4.53, 7.7, 23.27], [2.35, 1.4, 11.72]], "top_of_the_easiest_route_A": [[2.34, 2.52, 0.0], [1.03, 0.38, 0.72], [0.16, 2.82, 1.34], [3.35, 0.81, 1.94], [1.33, 0.81, 23.94], [-0.16, 2.82, 24.54], [3.65, 0.38, 25.16], [0.0, 6.99, 0.0], [-1.31, 4.85, 0.72], [-2.18, 7.29, 1.34], [1.01, 5.28, 1.94], [-1.01, 5.28, 23.94], [-2.5, 7.29, 24.54], [1.31, 4.85, 25.16], [7.02, 2.52, 0.0], [5.72, 0.38, 0.72], [4.84, 2.82, 1.34], [8.03, 0.81, 1.94], [6.02, 0.81, 23.94], [4.53, 2.82, 24.54], [8.33, 0.38, 25.16], [4.68, 6.99, 0.0], [3.38, 4.85, 0.72], [2.5, 7.29, 1.34], [5.69, 5.28, 1.94], [3.68, 5.28, 23.94], [2.18, 7.29, 24.54], [5.99, 4.85, 25.16], [2.5, 3.22, 2.61], [0.97, 1.19, 3.25], [0.19, 3.64, 3.89], [3.31, 1.6, 4.54], [2.53, 4.04, 5.2], [0.97, 2.01, 5.83], [2.53, -0.02, 6.48], [3.32, 2.41, 7.12], [0.19, 0.37, 7.75], [0.97, 2.81, 8.41], [2.54, 0.78, 9.06], [-1.36, 3.21, 9.7], [0.19, 1.19, 10.33], [1.0, 3.6, 10.97], [2.56, 1.56, 11.67], [0.2, 1.91, 12.83], [1.19, 4.12, 13.7], [2.19, 1.69, 14.33], [-0.08, 1.2, 15.56], [1.37, 3.31, 16.22], [2.19, 0.84, 16.84], [-0.98, 2.87, 17.42], [-0.18, 0.44, 18.13], [1.36, 2.47, 18.78], [2.16, 0.01, 19.41], [-0.98, 2.06, 20.02], [2.15, 4.08, 20.69], [1.37, 1.64, 21.34], [-0.19, 3.66, 21.99], [3.71, 1.21, 22.63], [2.18, 3.23, 23.27], [0.16, 7.69, 2.61], [-1.37, 5.66, 3.25], [-2.15, 8.11, 3.89], [0.97, 6.08, 4.54], [0.19, 8.51, 5.19], [-1.37, 6.48, 5.84], [0.18, 4.45, 6.48], [0.97, 6.88, 7.12], [-2.16, 4.85, 7.76], [-1.37, 7.29, 8.41], [0.18, 5.25, 9.07], [-3.72, 7.7, 9.71], [-2.19, 5.67, 10.34], [-1.36, 8.08, 11.0], [0.19, 6.1, 11.61], [-3.72, 8.49, 12.24], [-2.32, 6.49, 12.94], [-1.02, 8.62, 13.67], [-0.17, 6.16, 14.31], [-3.26, 8.16, 14.92], [-2.44, 5.63, 15.47], [-0.99, 7.74, 16.19], [-0.19, 5.33, 16.81], [-3.3, 7.33, 17.45], [-2.53, 4.89, 18.11], [-0.97, 6.92, 18.77], [-0.19, 4.49, 19.4], [-3.31, 6.52, 20.04], [-0.19, 8.55, 20.69], [-0.97, 6.11, 21.34], [-2.53, 8.14, 21.99], [1.37, 5.68, 22.63], [-0.16, 7.71, 23.27], [7.18, 3.22, 2.61], [5.66, 1.19, 3.25], [4.87, 3.64, 3.89], [7.99, 1.61, 4.55], [7.21, 4.04, 5.19], [5.65, 2.01, 5.84], [7.21, -0.03, 6.48], [8.0, 2.41, 7.12], [4.88, 0.37, 7.77], [5.65, 2.81, 8.4], [7.22, 0.78, 9.08], [3.32, 3.21, 9.72], [4.88, 1.19, 10.34], [5.65, 3.6, 10.98], [7.21, 1.62, 11.69], [3.32, 4.02, 12.28], [4.82, 1.94, 12.99], [5.71, 4.28, 13.51], [7.72, 2.81, 14.54], [3.68, 3.71, 14.92], [4.5, 1.26, 15.59], [5.97, 3.34, 16.21], [6.83, 0.86, 16.8], [3.68, 2.9, 17.48], [4.5, 0.43, 18.13], [6.05, 2.48, 18.76], [6.84, 0.04, 19.38], [3.71, 2.05, 20.05], [6.84, 4.08, 20.68], [6.06, 1.64, 21.34], [4.49, 3.66, 21.99], [8.39, 1.21, 22.63], [6.87, 3.23, 23.27], [4.84, 7.69, 2.61], [3.31, 5.66, 3.25], [2.53, 8.11, 3.89], [5.65, 6.08, 4.54], [4.87, 8.51, 5.2], [3.31, 6.48, 5.84], [4.87, 4.45, 6.48], [5.65, 6.88, 7.12], [2.53, 4.85, 7.76], [3.31, 7.28, 8.41], [4.87, 5.25, 9.05], [0.97, 7.7, 9.69], [2.51, 5.67, 10.36], [3.35, 8.1, 11.03], [4.82, 6.03, 11.63], [1.06, 8.55, 12.23], [2.4, 6.45, 12.94], [3.39, 8.88, 13.62], [4.53, 6.34, 14.28], [1.31, 8.17, 14.85], [2.16, 5.76, 15.55], [3.69, 7.8, 16.21], [4.47, 5.36, 16.82], [1.37, 7.35, 17.48], [2.15, 4.92, 18.14], [3.72, 6.94, 18.77], [4.5, 4.5, 19.41], [1.37, 6.53, 20.04], [4.5, 8.56, 20.69], [3.71, 6.11, 21.34], [2.15, 8.14, 21.99], [6.05, 5.68, 22.63], [4.53, 7.71, 23.27], [-1.29, 4.09, 12.34]]}, "run_times": ["search for forms and paths on the learned potential PET-MAD, 16 runs (95 to 160 atoms): 2 to 2,195 s each on 8 vCPUs (AMD EPYC, Intel Xeon).", "search for forms and paths on the learned potential PET-MAD, 2 runs (159 to 161 atoms): 3,378 to 7,374 s each on 16 vCPUs (AMD EPYC).", "force constants on the learned potential PET-MAD, from which DFT's optimiser starts, 21 runs (159 to 160 atoms): 42 to 248 s each on 8 vCPUs (AMD EPYC, Intel Xeon).", "r²SCAN relaxations of forms, paths and saddles in the DFT code, 23 runs (159 to 160 atoms): 12 to 337 s each on one H100.", "r²SCAN single point, with a search for lower electronic states, in the DFT code, 15 runs (159 to 160 atoms): 58 to 75 s each on one H100.", "PBEsol stresses of the perfect crystal, for its lattice, in the DFT code (2 atoms): 13 s on 16 vCPUs (AMD EPYC).", "PBEsol single point, with a search for lower electronic states, in the DFT code, 6 runs (159 to 160 atoms): 26 to 36 s each on one H100.", "RPBE stresses of the perfect crystal, for its lattice, in the DFT code (2 atoms): 13 s on 16 vCPUs (AMD EPYC).", "RPBE single point, with a search for lower electronic states, in the DFT code, 7 runs (159 to 160 atoms): 29 to 32 s each on one H100.", "PBEsol single point, with a search for lower electronic states, in the DFT code (160 atoms): 29 s on one H200.", "r²SCAN relaxations of forms, paths and saddles in the DFT code, 8 runs (95 to 96 atoms): 183 to 802 s each on 8 vCPUs (AMD EPYC, AMD EPYC 9755).", "r²SCAN single point, with a search for lower electronic states, in the DFT code, 8 runs (95 to 96 atoms): 676 to 1,221 s each on 8 vCPUs (AMD EPYC, AMD EPYC 9755).", "PBEsol single point, with a search for lower electronic states, in the DFT code, 4 runs (95 to 96 atoms): 238 to 472 s each on 8 vCPUs (AMD EPYC, AMD EPYC 9755).", "RPBE single point, with a search for lower electronic states, in the DFT code, 4 runs (95 to 96 atoms): 251 to 562 s each on 8 vCPUs (AMD EPYC, AMD EPYC 9755)."]}